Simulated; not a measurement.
{"series": "Slip in C40 TaSi2", "what_changes": "the fault or slip", "about": "These values are gathered from the members' own records, and the series may have further members that aren't given here. A pair of members is compared in the methods that have both. The methods disagree on it if two put it in opposite orders, each by more than any stated margin, and it's otherwise too close to tell if one is within that margin. Signs are counted likewise. A percentage is null where the mean size is within the margin. Agreement between methods doesn't show that they're right.", "quantities": [{"quantity": "the highest energy on the straight path, in mJ/m²", "methods_and_checks": ["r²SCAN relaxed a member in the DFT code, with plane waves and PAW, and any other functional is a single point on that structure, scaled to its own volume but for HSE06 and TASK. The energy of slip hasn't been checked against measurements."], "members": [{"member": "slip by 1/3[1 1 -2 0] on (0 0 0 1)", "r2SCAN": 2248.0, "PBEsol": 2137.0, "RPBE": 1964.0, "LDA": 2183.0}, {"member": "slip by 1/3[2 -1 -1 0] on (0 1 -1 0)", "r2SCAN": 2927.0, "PBEsol": 3026.0, "RPBE": 2661.0, "LDA": 3060.0}, {"member": "slip by [0 0 0 1] on (0 1 -1 0)", "r2SCAN": 3077.0, "PBEsol": 3216.0, "RPBE": 2802.0, "LDA": 3253.0}], "agreement": {"margin": 5.0, "all methods": {"on_each_member's_sign": {"agree": 3, "disagree": 0}, "on_each_pair's_order": {"agree": 3, "disagree": 0}}, "PBEsol against r2SCAN": {"on_each_member's_sign": {"agree": 3, "disagree": 0}, "on_each_pair's_order": {"agree": 3, "disagree": 0}, "mean_difference": 42.3, "mean_absolute_difference_as_percent_of_the_mean_size": 4.2, "mean_absolute_difference_in_changes_between_members_as_percent_of_their_mean_size": 30.2}, "RPBE against r2SCAN": {"on_each_member's_sign": {"agree": 3, "disagree": 0}, "on_each_pair's_order": {"agree": 3, "disagree": 0}, "mean_difference": -275.0, "mean_absolute_difference_as_percent_of_the_mean_size": 10.0, "mean_absolute_difference_in_changes_between_members_as_percent_of_their_mean_size": 2.2}, "LDA against r2SCAN": {"on_each_member's_sign": {"agree": 3, "disagree": 0}, "on_each_pair's_order": {"agree": 3, "disagree": 0}, "mean_difference": 81.3, "mean_absolute_difference_as_percent_of_the_mean_size": 4.5, "mean_absolute_difference_in_changes_between_members_as_percent_of_their_mean_size": 29.1}}}]}